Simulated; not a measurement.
{"property": "energy of slip along a plane", "host": "ZnS", "host_structure": "zinc-blende", "slip": "slip by 1/6[1 1 -2] on (1 1 1), in the glide set", "condition": "−2% of biaxial strain", "series": ["The slip by 1/6[1 1 -2] on (1 1 1), in the glide set in zinc-blende ZnS, by biaxial strain"], "definition": "It's the generalised stacking-fault energy: the excess over the perfect crystal, for each unit of area, as the crystal above a plane slips on that below. Its highest value is the unstable fault energy, and isn't a dislocation's Peierls barrier. On the straight path the atoms and the cell relax only along the normal. No atom relaxes along the vector, and the plane keeps its smallest cell, so a lower route may exist. The strain lies in the fault's plane, and the crystal is free along the normal.", "method": "r²SCAN, with plane waves and PAW, in a leaning periodic cell of 14 atoms with no vacuum, and one slip plane in its 22 Å. The learned potential PET-MAD mapped 99 shifts, up to 0.8 Å to either side of the straight path, in the unstrained neutral crystal. It found no route over 4% lower, and r²SCAN's top fell by under 2% when it was shaken and freed sideways. The plane waves faded out smoothly about a cutoff of 360 eV, with Gaussian smearing of 0.05 eV, and energies are taken to zero width. It was relaxed on 7×7×1 (generalised) k-points, and its energy is on 12×12×1 (generalised). The DFT code's search for lower electronic states ran on each final structure, and included magnetic ones. HSE06, PBEsol and LDA repeated the highest points and the end as single points on r²SCAN's structures, at 300, 300 and 300 eV. The structures were scaled by 0.994 for PBEsol and 0.983 for LDA, which brings the pure host to that functional's own volume. HSE06 took the coarser mesh, and its energies add r²SCAN's change from that to the finer one. There is no spin–orbit coupling, and no vibration or temperature. Neighbours are listed out to 2.85 Å, or to 1.22 times the nearest one's distance if that is more.", "known_errors": "The energy of slip hasn't been checked against measurements. Cells half as long again moved six curves' tops by 0.3% on average. A search on a wider grid, with about four times the points, found no lower unbroken path for any of 20 curves drawn at random. The effect of strain or of carriers hasn't been checked against measurements.", "geometry_r2SCAN": {"vector_in_the_printed_cells_ang": [1.868, 1.078, 0.0], "its_length_ang": 2.157, "gap_between_the_atomic_planes_ang": 0.827}, "straight_path": {"highest_energy_mJ_per_m2": {"r2SCAN": 848, "HSE06": 841, "PBEsol": 875, "LDA": 955}, "agreement": "The methods agree on the sign. They span 114, or 13% of their mean size.", "its_share_of_the_vector": 0.5, "steepest_slope_r2SCAN_GPa": 13.17, "curve_r2SCAN": {"share_of_the_vector": [0.1, 0.2, 0.3, 0.4, 0.5, 0.6, 0.7, 0.8, 0.9, 1.0], "energy_mJ_per_m2": [153, 430, 663, 803, 848, 803, 663, 431, 158, 7.0], "restoring_stress_GPa": [11.85, 12.55, 8.75, 4.25, -0.01, -4.26, -8.69, -12.43, -11.7, 0.0], "expansion_along_the_normal_ang": [0.04, 0.12, 0.19, 0.23, 0.24, 0.23, 0.19, 0.12, 0.06, 0.02], "gap_on_the_mesh_eV": [3.03, 2.78, 2.57, 2.45, 2.41, 2.46, 2.58, 2.8, 3.04, 3.15], "shortest_distance_across_the_plane_ang": ["S–Zn 2.24", "S–Zn 2.20", "S–Zn 2.19", "S–Zn 2.18", "S–Zn 2.18", "S–Zn 2.18", "S–Zn 2.19", "S–Zn 2.20", "S–Zn 2.24", "S–Zn 2.31"]}, "at_the_highest_point_r2SCAN": {"on_the_coarser_mesh_mJ_per_m2": 850, "nearest_inequivalent_atoms": [{"element": "S", "height_ang": -3.7, "neighbours_ang": "4 Zn at 2.313", "bader_charge_e": -0.96}, {"element": "Zn", "height_ang": -2.86, "neighbours_ang": "1 S at 2.303, 3 S at 2.313", "bader_charge_e": 0.98}, {"element": "S", "height_ang": -0.56, "neighbours_ang": "2 Zn at 2.177, 1 Zn at 2.303", "bader_charge_e": -0.97}, {"element": "Zn", "height_ang": 0.56, "neighbours_ang": "2 S at 2.177, 1 S at 2.289", "bader_charge_e": 0.95}, {"element": "S", "height_ang": 2.85, "neighbours_ang": "1 Zn at 2.289, 3 Zn at 2.314", "bader_charge_e": -0.96}, {"element": "Zn", "height_ang": 3.69, "neighbours_ang": "4 S at 2.314", "bader_charge_e": 0.97}], "cell_ang": [[3.735, 0.0, 0.0], [1.868, 3.235, 0.0], [-0.934, 1.617, 22.31]], "atoms_ang": ["Zn 1.868 1.078 0.341", "S 1.868 1.078 2.654", "Zn 3.735 2.157 3.494", "S 3.735 2.157 5.807", "Zn 1.868 3.235 6.643", "S 1.868 3.235 8.946", "Zn 2.801 1.617 10.064", "S 2.801 1.617 12.353", "Zn 0.934 2.696 13.192", "S 0.934 2.696 15.505", "Zn 2.801 3.774 16.345", "S 2.801 3.774 18.658", "Zn 2.801 1.617 19.498", "S 2.801 1.617 21.811"]}}, "energy_at_the_straight_path's_end_mJ_per_m2": {"r2SCAN": 7.0, "HSE06": 1.4, "PBEsol": 6.4, "LDA": 7.7}, "perfect_crystal_r2SCAN": {"space_group": "F-43m (216)", "unstrained_cell_to_which_the_indices_refer": {"a_ang": 5.39, "b_ang": 5.39, "c_ang": 5.39, "alpha": 90.0, "beta": 90.0, "gamma": 90.0}, "bulk_modulus_at_fixed_shape_and_sites_GPa": 79, "unstrained_gap_eV": 2.71, "stress_xx_yy_zz_GPa_tension_positive": [-3.4, -3.4, 0.0], "atoms": [{"element": "Zn", "neighbours_ang": "3 S at 2.310, 1 S at 2.325", "bader_charge_e": 0.97}, {"element": "S", "neighbours_ang": "3 Zn at 2.310, 1 Zn at 2.325", "bader_charge_e": -0.97}]}, "run_times": ["r²SCAN relaxation of the perfect crystal, in the DFT code (2 atoms): 7 s on 8 vCPUs (AMD EPYC).", "a search of paths of slip on the learned potential PET-MAD (8 atoms): 19 s on 16 vCPUs (Intel Xeon).", "r²SCAN single points of the perfect crystal, in the DFT code (14 atoms): 43 s on 8 vCPUs (AMD EPYC 9755).", "r²SCAN relaxations and single points along a slip, in the DFT code, 2 runs (14 atoms): 60 to 282 s each on 16 vCPUs (Intel Xeon).", "HSE06 single points on r²SCAN's structures, in the DFT code (14 atoms): 131 s on 16 vCPUs (Intel Xeon).", "PBEsol search for the perfect crystal's volume, in the DFT code (2 atoms): 4 s on 8 vCPUs (AMD EPYC).", "PBEsol single points on r²SCAN's structures, in the DFT code (14 atoms): 26 s on 16 vCPUs (AMD EPYC).", "LDA search for the perfect crystal's volume, in the DFT code (2 atoms): 4 s on 8 vCPUs (AMD EPYC).", "LDA single points on r²SCAN's structures, in the DFT code (14 atoms): 30 s on 16 vCPUs (Intel Xeon 6975P-C)."]}